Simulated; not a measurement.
{"formula": "La2Ni4Al3", "space_group": "Cmce", "property": "orbital make-up of the electronic states", "method": {"name": "r²SCAN, with Löwdin's projections of the states", "program": "our DFT code", "known_error": "In our tests on 61 crystals, our DFT code and VASP agreed within 0.05 eV on a centre and 1 point on a share nine times in ten, but another choice of orbitals often changes a share by 10 to 60% of itself, and typically moves a centre by 0.1 eV, or by 0.3 for an early metal's d and 0.7 for a metal's p."}, "notes": ["Our DFT code projects the states on free atoms' orbitals, made orthogonal by Löwdin's method, and our own script averages over energy, so counts and shares are approximate.", "A shell's centre is the mean energy of the middle 80% of its filled states, over all its element's atoms, and its marks are the means around their 10% and 90% points. Its count includes its share of the bonds, so a formally empty shell has one too.", "Energies are from the Fermi level, and states are counted down to −12 eV, or −17 for La 5d and Al 3p. A shell may have gaps between its marks, so its centre is a mean and needn't be a level. Weight in a distant band can pull a mark far out, and the centre too.", "Densities of states are of both spins, and are converged to about 5%, except beside narrow peaks and in dips. Those at the Fermi level are averaged over about 0.1 eV, so beside a steep edge they take in its tail.", "The rest of the states lies in shells that aren't named, such as most elements' outer s, or in no orbital, as between the atoms. Most metals' empty p shells aren't projected on, so their neighbours' counts and shares take in part of that weight.", "The d shell of La is wide enough to take in part of the neighbours' states, so its weight in the filled states and at the Fermi level can be too high.", "The f shell of La is empty in the free atom, so its count is mixed in from other states, and its weight in the filled states and at the Fermi level depends much on the projection."], "values": {"filled_shells": {"La 5d": {"electrons_per_atom": 2.5, "centre_eV": -2.71, "lower_mark_eV": -5.8, "upper_mark_eV": -0.4}, "La 4f": {"electrons_per_atom": 0.2, "centre_eV": -1.81, "lower_mark_eV": -3.6, "upper_mark_eV": -0.3}, "Ni 3d": {"electrons_per_atom": 8.9, "centre_eV": -2.05, "lower_mark_eV": -3.1, "upper_mark_eV": -1.1}, "Al 3p": {"electrons_per_atom": 2.2, "centre_eV": -2.91, "lower_mark_eV": -6.5, "upper_mark_eV": -0.5}}, "states_at_the_fermi_level_per_eV_per_atom": 0.73, "mean_states_per_eV_per_atom_in_ranges_from_the_fermi_level": {"−1.5 to 0 eV": 0.82, "−0.3 to 0 eV": 0.62, "0 to 0.3 eV": 0.66, "0 to 1.5 eV": 0.52}, "shares_at_the_fermi_level_percent": {"Ni 3d": 36, "Al 3p": 24, "La 5d": 24, "La 4f": 3, "the rest": 13}, "states_at_the_fermi_level_per_eV_per_atom_of_its_element": {"La 5d": 0.79, "La 4f": 0.094, "Ni 3d": 0.6, "Al 3p": 0.54}}, "structure": {"cell": {"a": 5.685, "b": 15.791, "c": 6.774}, "sites": [["La", "8f", 0, 0.1044, 0.424], ["Ni", "8e", 0.25, 0.4235, 0.25], ["Ni", "8f", 0, 0.1707, 0.0054], ["Al", "4a", 0, 0, 0], ["Al", "8e", 0.25, 0.2647, 0.25]], "relaxed_in": "r²SCAN", "starting_structure": "a guess, made by putting other elements into a known structure and scaling its cell"}, "ground_state": {"method": "r²SCAN", "program": "our DFT code", "energy_above_hull_meV_per_atom": 92, "magnetic_order": "none"}, "notes_on_the_results": {"notes": ["Within 1.5 eV of the Fermi level the density of states, per eV and atom and averaged over about 0.1 eV, is highest (2.78) at the lower end of that range. Within 1.5 eV of the Fermi level it is lowest (0.38) at +0.60 eV."]}, "run_times": {"this_property": ["Our DFT code, r²SCAN single point with density of states (18 atoms, 294 k-points, 1,440-point k-mesh for the density of states): 79 s on 16 vCPUs (Intel Xeon)."]}}